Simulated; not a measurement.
{"formula": "Sn6GeF16", "space_group": "C2/c", "property": "Bader charges", "method": {"name": "r²SCAN+rVV10, with Bader's analysis of the density", "program": "our DFT code", "known_error": "In our tests on over 100 crystals, our DFT code's and VASP's mean charges of an element differed by 0.01 e in the median, and by about 0.3 e at most, in perchlorates, where our DFT code's match a calculation with all the electrons."}, "notes": ["Sites are numbered by element in the order of the structure's list, and are given only where an element's atoms differ by 0.05 e or more.", "A Bader charge is not an oxidation state: in a salt it's usually smaller, and in an alloy it also counts how the atoms share the space.", "Our own script averages the atoms' charges, and gives any maximum of the density on a bond between two like atoms of a non-metal or metalloid to those atoms.", "The values leave out spin–orbit coupling.", "The remaining notes are on the crystal's structure and ground state.", "The gap of a halide in r²SCAN+rVV10 is typically 25 to 35% too narrow, by our tests."], "structure": {"cell": {"a": 17.626, "b": 7.593, "c": 10.849, "beta": 91.09}, "sites": [["Sn", "8f", 0.0682, 0.166, 0.3933], ["Sn", "8f", 0.1414, 0.3946, 0.0285], ["Sn", "8f", 0.2082, 0.0908, 0.6791], ["Ge", "4e", 0, 0.6727, 0.25], ["F", "8f", 0.0424, 0.3287, 0.5997], ["F", "8f", 0.0659, 0.1591, 0.8004], ["F", "8f", 0.0666, 0.4935, 0.7988], ["F", "8f", 0.1308, 0.0031, 0.5095], ["F", "8f", 0.1487, 0.1372, 0.2506], ["F", "8f", 0.1583, 0.3413, 0.4528], ["F", "8f", 0.2198, 0.4924, 0.1567], ["F", "8f", 0.2336, 0.368, 0.904]], "relaxed_in": "r²SCAN+rVV10", "starting_structure": "a guess, made by putting other elements into another crystal's structure, and relaxing or resizing it with learned potentials"}, "values": {"mean_charges_e": {"Sn": 1.63, "Ge": 2.8, "F": -0.79}, "charges_of_unlike_sites_e": {"Sn1": 1.6, "Sn2": 1.63, "Sn3": 1.66}, "mean_basin_volumes_Å3": {"Sn": 22.0, "Ge": 5.4, "F": 14.1}}, "ground_state": {"method": "r²SCAN+rVV10", "program": "our DFT code", "energy_above_hull_meV_per_atom": 0, "magnetic_order": "none"}, "run_times": {"this_property": ["Our DFT code, r²SCAN+rVV10 single point with Bader charges (46 atoms, 64 k-points): 36 s on 16 vCPUs (AMD EPYC)."]}}